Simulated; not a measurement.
{"material": "Pnma CoB(001) on Pnnm RuAs₂(010)", "family": "metals on semiconductors and insulators", "design": {"substrate": "RuAs2", "film": "CoB", "fit": 1}, "method": "One abrupt interface between two stoichiometric slabs in vacuum, at 0 K, with the film strained to the substrate. Indices are on the axes of each space group's standard setting. Each crystal was relaxed beforehand in r²SCAN+rVV10 in VASP. The learned potential PET-MAD ranked its faces and endings, and with D3 chose the arrangement, and but for magnetic metals and some other magnets set the film's thinning and inner displacements and each slab's far face, which DFT holds as they are. r²SCAN+rVV10 in our DFT code (PAW, 480 eV, dipole correction) relaxed up to 6 Å on each side of the interface, and the same atoms of each slab alone, for up to three pairs of endings. The values are those of the pair with the highest work of separation less the cost of its two cuts, which is the potential's less what the bare slabs gain in DFT. Band edges are those of the unstrained bulk crystals in HSE06, plus any spin–orbit shift from r²SCAN in VASP, lined up by the atoms' potentials in each slab's middle, and followed to the interface along any field there.", "check_against_measurements": {"summary": "The barriers were compared with published measurements on 249 pairs, whatever face was measured and with a pair's two barriers related by its measured gap, and were 0.45 eV off for electrons and 0.53 for holes (root mean square), with the largest misses on wide gaps. Their differences between two substrates under one metal beat predicting none, though for electrons only narrowly without the gaps of over 5 eV, but those between two metals on one substrate didn't: they were 0.44 eV off against 0.38, though 70% of those measured at 0.2 eV or more had the right sign. The works were compared with those of 62 pairs, mostly from liquid drops on ceramics or glass and then raised by 28% (the median by which the solid metals' calculated surface energies exceed their liquids' measured surface tensions), and were 0.76 J/m² too high on average, most of all on nitrides, SiC and diamond, and their differences were worse than predicting none (1.04 against 0.54 J/m²). The dipole is unchecked. Where two metals' barriers were calculated to differ by 0.65 eV or more, the measured difference was typically a third of that, so a ranking of metals is the calculation's, and may not hold in real contacts. The 25 electron barriers that were calculated at 0.6 eV or less, with 1.5 eV or more for holes, were 0.5 eV too low on average. About a fifth of the library was added after this comparison: most of its magnets, ordered alloys and semimetals, every crystal of over 24 atoms, and those with Pr, Nd or a noble gas. Eleven electron barriers with those metals, seven of them Cr's, were then 0.77 eV off, or 0.43 without Cr on BN, which was 2.2 eV too low. Three more were stopped unfinished.", "properties": {"electron barrier": {"bar": "missed, with an error in a change of substrate of 0.63 eV, against a bar of 0.40 and 1.31 for predicting no change", "least_change_taken_as_resolved": "0.65 eV"}, "hole barrier": {"bar": "missed, with an error in a change of substrate of 0.80 eV, against a bar of 0.40 and 1.71 for predicting no change", "least_change_taken_as_resolved": "0.8 eV"}}, "failed": {"a barrier's change between two metals on one substrate": "an error of 0.44 eV, against a bar of 0.40 and 0.38 for predicting no change", "work of separation": "an error in a change of 1.04 J/m², against a bar of 0.45 and 0.54 for predicting no change"}}, "known_limit": "Against measurements of liquid metals on crystals with a gap, this method's works of separation did worse than predicting no change. They are those of ideal, clean faces, and can be many times the measured ones, above all on diamond, SiC and nitrides.", "warnings": ["Nothing tests how far the two crystals would react in time, or whether this interface could be grown. Other faces, endings or oxygen contents can give very different values."], "caution": "Some of these results are doubtful; see the notes after them.", "substrate": {"formula": "RuAs2", "space_group": "Pnnm", "lattice_lengths_A": [5.427, 6.193, 2.992], "face": "(010)", "cells_in_the_ending": 1, "outer_planes_before_relaxing": "As, Ru at 0.8 Å, As at 1.7 Å", "on_the_relaxed_bare_face": "each element's outermost atom lies at a depth of 0.0 Å for As and 1.0 Å for Ru", "hse06_gap_eV": 1.0, "r2scan_rvv10_gap_without_spin_orbit_coupling_eV": 0.62, "spin_orbit_coupling_included": true, "bare_ionisation_energy_eV": 5.88, "bare_electron_affinity_eV": 4.89}, "film": {"formula": "CoB", "space_group": "Pnma", "lattice_lengths_A": [5.106, 3.041, 3.88], "face": "(001)", "cells_in_the_ending": 1, "outer_planes_before_relaxing": "CoB, CoB at 1.0 Å, CoB at 1.9 Å, CoB at 2.9 Å", "on_the_relaxed_bare_face": "each element's outermost atom lies at a depth of 0.0 Å for Co and 0.1 Å for B", "note": "The lattice lengths are the unstrained crystal's, and the bare levels the strained film's.", "bare_work_function_eV": 4.98}, "fit": "2 cells of CoB(001) on 2 of RuAs₂(010), with [110] along [001], in 32.5 Å² and 96 atoms; the film is strained by +4.4% and +0.2% in the plane and −1.4% along its normal", "values": {"electron_barrier_eV": 0.03, "hole_barrier_eV": 0.97, "work_of_separation_J_per_m2": 2.75, "shortest_distance_across_A": 2.12, "interface_dipole_eV": 0.07}, "standard_errors": {"work_of_separation_J_per_m2": 0.03, "electron_barrier_eV": 0.2, "hole_barrier_eV": 0.2, "interface_dipole_eV": 0.22}, "definitions": {"electron_barrier_eV": "The substrate's conduction edge less the Fermi level.", "hole_barrier_eV": "The Fermi level less the substrate's valence edge.", "work_of_separation_J_per_m2": "The energy to part the interface into two relaxed slabs, with the film still strained.", "shortest_distance_across_A": "The shortest distance between an atom of the substrate and one of the film.", "interface_dipole_eV": "How far joining raises the film's levels against the substrate's, from where a common vacuum level puts them.", "standard_errors": "Rough allowances for tied endings, a field in a slab, charge in r²SCAN's bands or a semimetal's gap on the k-mesh. They aren't statistical, and leave out the method's own error."}, "search": ["the learned potential PET-MAD, with D3's dispersion, relaxed 32 placings of 2 pairs of endings, and has a work of separation of 2.89 J/m² for this one", "RuAs₂ ends, before relaxing and in one cell of its face, in As, Ru at 0.8 Å, As at 1.7 Å", "CoB ends, before relaxing and in one cell of its face, in CoB, CoB at 1.0 Å, CoB at 1.9 Å, CoB at 2.9 Å"], "other_endings": ["in the same DFT with CoB ending in another arrangement of the same planes, which ranks 0.06 J/m² behind: electron barrier 0.01 eV, hole barrier 0.99 eV, dipole +0.27 eV and work of separation 2.69 J/m², with a bare work function of 5.16 eV for CoB and B–As nearest across (its joined cell's furthest atom, of As, moved 0.45 Å; less sure, for charge in r²SCAN's own bands and states deep in a bare slab's gap)", "another pair of endings ties with the first, in this ranking or in the potential's alone, so its values could have come first"], "bonding": "shortest distance across 2.12 Å (B–As, the film's atom first); contacts within 1.17 times their covalent radii and 0.7 Å of both atoms' shortest: B–As 3.1 per nm² at 2.12 Å, B–Ru 3.1 per nm² at 2.24 Å, Co–As 12.3 per nm² at 2.27–2.70 Å, Co–Ru 9.2 per nm² at 2.70–3.13 Å", "structure": {"cell_A": [[-5.983, 0.0, 0.0], [-2.992, -5.427, 0.0], [0.0, 0.0, 48.0]], "symbols": "As Ru As As Ru As As Ru As As Ru As As Ru As As Ru As As Ru As As Ru As As Ru As As Ru As As Ru As As Ru As As Ru As As Ru As As Ru As As Ru As B Co Co B B Co Co B B Co Co B B Co Co B B Co Co B B Co Co B B Co Co B B Co Co B B Co Co B B Co Co B B Co Co B B Co Co B", "substrate_atoms": 48, "positions_from_the_learned_potential_A": [[-5.98, -0.9, 6.52], [-4.49, -2.64, 7.47], [-5.98, -4.47, 8.18], [-4.48, -1.78, 9.65], [-5.98, -5.42, 10.46], [-4.48, -3.65, 11.29], [-5.98, -0.93, 12.72], [-4.49, -2.71, 13.55], [-5.98, -4.5, 14.37], [-4.49, -1.79, 15.82], [-2.99, 0.0, 16.64], [-4.49, -3.64, 17.47], [-5.98, -0.93, 18.91], [-4.49, -2.71, 19.74], [-5.98, -4.5, 20.57], [-4.49, -1.79, 22.01], [-2.99, 0.0, 22.84], [-4.49, -3.64, 23.66], [-6.0, -0.93, 25.09], [-4.5, -2.7, 25.91], [-5.98, -4.52, 26.73], [-4.51, -1.61, 28.05], [-3.01, -0.04, 29.09], [-4.53, -3.54, 29.45], [-2.99, -0.9, 6.52], [-1.5, -2.64, 7.47], [-2.98, -4.47, 8.18], [-1.49, -1.78, 9.65], [-8.97, -5.42, 10.46], [-7.47, -3.65, 11.29], [-2.99, -0.93, 12.72], [-7.48, -2.71, 13.55], [-2.99, -4.5, 14.37], [-1.5, -1.79, 15.82], [0.0, 0.0, 16.64], [-7.48, -3.64, 17.47], [-2.99, -0.93, 18.91], [-7.48, -2.71, 19.74], [-2.99, -4.5, 20.57], [-1.5, -1.79, 22.01], [0.0, 0.0, 22.84], [-7.48, -3.64, 23.66], [-2.98, -0.94, 25.08], [-1.5, -2.71, 25.95], [-2.99, -4.51, 26.76], [-1.48, -1.73, 28.2], [-2.98, -5.38, 29.04], [-7.55, -3.54, 29.85], [-2.78, -2.25, 41.43], [-6.85, -1.58, 41.48], [-2.95, -0.34, 40.71], [-4.99, -0.9, 40.7], [-6.02, -2.1, 39.75], [-2.08, -2.68, 39.65], [-4.35, -1.3, 38.75], [-2.32, -0.73, 38.75], [-2.77, -2.25, 37.8], [-6.7, -1.68, 37.81], [-2.97, -0.33, 36.86], [-5.01, -0.89, 36.86], [-6.05, -2.08, 35.91], [-2.11, -2.65, 35.9], [-4.35, -1.29, 34.94], [-2.32, -0.72, 34.95], [-2.76, -2.24, 34.02], [-6.72, -1.68, 34.03], [-2.97, -0.33, 33.05], [-5.01, -0.89, 33.02], [-6.03, -2.06, 32.15], [-2.05, -2.59, 31.99], [-4.3, -1.4, 31.16], [-2.37, -0.66, 31.1], [-4.28, -4.96, 41.43], [-8.34, -4.3, 41.48], [-4.44, -3.06, 40.71], [-6.49, -3.61, 40.7], [-7.52, -4.81, 39.75], [-3.58, -5.39, 39.65], [-5.85, -4.01, 38.75], [-3.81, -3.44, 38.75], [-4.27, -4.96, 37.8], [-8.2, -4.4, 37.81], [-4.46, -3.04, 36.86], [-6.51, -3.6, 36.86], [-7.54, -4.8, 35.91], [-3.61, -5.36, 35.9], [-5.85, -4.02, 34.95], [-3.8, -3.44, 34.96], [-4.26, -4.98, 34.0], [-8.22, -4.38, 34.01], [-4.44, -3.02, 33.09], [-6.53, -3.59, 33.1], [-7.55, -4.82, 32.14], [-0.64, -0.01, 32.05], [-5.82, -3.98, 31.29], [-3.7, -3.51, 31.36]], "relaxed_positions_A": [[-5.98, -0.9, 6.52], [-4.49, -2.64, 7.47], [-5.98, -4.47, 8.18], [-4.48, -1.78, 9.65], [-5.98, -5.42, 10.46], [-4.48, -3.65, 11.29], [-5.98, -0.93, 12.72], [-4.49, -2.71, 13.55], [-5.98, -4.5, 14.37], [-4.49, -1.79, 15.82], [-2.99, 0.0, 16.64], [-4.49, -3.64, 17.47], [-5.98, -0.93, 18.91], [-4.49, -2.71, 19.74], [-5.98, -4.5, 20.57], [-4.49, -1.79, 22.01], [-2.99, 0.0, 22.84], [-4.49, -3.64, 23.66], [-6.0, -0.93, 25.09], [-4.5, -2.69, 25.9], [-5.98, -4.5, 26.75], [-4.54, -1.63, 28.08], [-3.01, -0.07, 29.09], [-4.55, -3.55, 29.48], [-2.99, -0.9, 6.52], [-1.5, -2.64, 7.47], [-2.98, -4.47, 8.18], [-1.49, -1.78, 9.65], [-8.97, -5.42, 10.46], [-7.47, -3.65, 11.29], [-2.99, -0.93, 12.72], [-7.48, -2.71, 13.55], [-2.99, -4.5, 14.37], [-1.5, -1.79, 15.82], [0.0, 0.0, 16.64], [-7.48, -3.64, 17.47], [-2.99, -0.93, 18.91], [-7.48, -2.71, 19.74], [-2.99, -4.5, 20.57], [-1.5, -1.79, 22.01], [0.0, 0.0, 22.84], [-7.48, -3.64, 23.66], [-2.98, -0.93, 25.09], [-1.49, -2.72, 25.95], [-3.0, -4.49, 26.76], [-1.48, -1.73, 28.21], [-2.99, -5.35, 29.03], [-7.56, -3.54, 29.87], [-2.77, -2.28, 41.49], [-6.83, -1.62, 41.53], [-2.93, -0.38, 40.77], [-4.98, -0.94, 40.75], [-6.01, -2.13, 39.8], [-2.07, -2.71, 39.7], [-4.34, -1.34, 38.81], [-2.3, -0.76, 38.81], [-2.76, -2.29, 37.86], [-6.69, -1.72, 37.86], [-2.95, -0.36, 36.92], [-5.0, -0.92, 36.91], [-6.03, -2.12, 35.96], [-2.1, -2.68, 35.96], [-4.34, -1.32, 35.01], [-2.29, -0.76, 35.01], [-2.75, -2.27, 34.05], [-6.69, -1.71, 34.06], [-2.95, -0.37, 33.1], [-5.01, -0.92, 33.06], [-6.01, -2.08, 32.17], [-2.04, -2.59, 32.0], [-4.24, -1.49, 31.2], [-2.35, -0.68, 31.14], [-4.26, -5.0, 41.49], [-8.33, -4.33, 41.53], [-4.43, -3.09, 40.77], [-6.47, -3.65, 40.75], [-7.5, -4.85, 39.8], [-3.56, -5.42, 39.7], [-5.84, -4.05, 38.81], [-3.8, -3.47, 38.81], [-4.25, -5.0, 37.86], [-8.18, -4.43, 37.86], [-4.45, -3.08, 36.92], [-6.5, -3.64, 36.91], [-7.53, -4.83, 35.96], [-3.59, -5.39, 35.96], [-5.83, -4.06, 35.02], [-3.78, -3.48, 35.02], [-4.25, -5.01, 34.04], [-8.19, -4.42, 34.06], [-4.44, -3.07, 33.16], [-6.54, -3.6, 33.16], [-7.53, -4.86, 32.19], [-0.62, 0.0, 32.1], [-5.87, -3.97, 31.32], [-3.68, -3.55, 31.41]], "largest_force_eV_per_A": 0.057}, "notes_on_the_results": {"warnings": ["Alone, the slab of RuAs₂ has states deep in its gap, as a face that isn't fully reconstructed does. Its bare levels, the dipole and the work may therefore be far from a real surface's, and so may the line-up where the crystals hardly bond.", "The Fermi level has reached r²SCAN's own conduction band, whose carriers hold it back, so the barriers are less sure. The edges are read just behind the relaxed atoms."]}, "run_times": ["structure search with the learned potential PET-MAD and D3 (96 atoms): 159 s on 16 vCPUs (AMD EPYC).", "r²SCAN+rVV10 potentials and edges of a bulk crystal in our DFT code (6 atoms): 9 s on 16 vCPUs (AMD EPYC).", "HSE06 band edges of a bulk crystal in our DFT code (6 atoms): 8 s on 16 vCPUs (AMD EPYC).", "r²SCAN+rVV10 relaxation of a slab in our DFT code, 5 runs (48 to 96 atoms): 109 to 694 s each on 16 vCPUs (Intel Xeon).", "r²SCAN+rVV10 single point of a slab in our DFT code, 5 runs (48 to 96 atoms): 43 to 877 s each on 16 vCPUs (Intel Xeon)."]}